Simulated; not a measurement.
{"series": "Adsorption of SiH2Cl2 on NHx-ended nitrides", "what_changes": "the nitride", "about": "These values are gathered from the members' own records, and the series may have further members that aren't given here. A pair of members is compared in the methods that have both. The methods disagree on it if two put it in opposite orders, each by more than any stated margin, and it's otherwise too close to tell if one is within that margin. Signs are counted likewise. A percentage is null where the mean size is within the margin. Agreement between methods doesn't show that they're right.", "quantities": [{"quantity": "adsorption energy, in eV", "methods_and_checks": ["Plane-wave PAW DFT, with one adsorbate in a periodic slab's cell. A learned potential proposed the poses, r²SCAN+rVV10 relaxed the best, and the other functionals took its lowest structure, which they relaxed again on metals and left as it was elsewhere, so another form may be lower in them. Each value is for the lowest structure found in which the adsorbate stays whole, counted from the clean slab and the free adsorbate, and is negative for binding. A member that reacted in every start, or in effect in its lowest structure, is missing. Reactions weren't searched for and no barrier was calculated, so a member with no remark on a lower product may be only metastable too. Members can also differ in their cell, as each one's coverage shows, and unlike surfaces in their slab's thickness and in how fully they're ended."], "members": [{"member": "AlN(0001), with NH₂ on three in four of the top Al atoms and NH₃ on the rest", "note": "1.0 per nm²; no bond to the surface; its class is unchecked against measurements", "r²SCAN+rVV10": -0.36, "rev-vdW-DF2": -0.32, "RPBE-D3": -0.35, "HSE06-D3": -0.42, "ωB97M-V": -0.41}, {"member": "β-Si₃N₄(0001) with 6.0 NH₂ and 6.0 NH per nm²", "note": "0.7 per nm²; no bond to the surface; its class is unchecked against measurements", "r²SCAN+rVV10": -0.57, "rev-vdW-DF2": -0.46, "RPBE-D3": -0.57, "HSE06-D3": -0.66, "ωB97M-V": -0.65}, {"member": "TiN(111), with a full layer of NH in the places of the next N", "note": "1.1 per nm²; no bond to the surface; its class is unchecked against measurements", "r²SCAN+rVV10": -0.35, "rev-vdW-DF2": -0.31, "vdW-DF2": -0.34}, {"member": "GaN(0001), with NH₂ on three in four of the top Ga atoms and NH₃ on the rest", "note": "1.0 per nm²; no bond to the surface; its class is unchecked against measurements", "r²SCAN+rVV10": -0.38, "rev-vdW-DF2": -0.32, "RPBE-D3": -0.36, "HSE06-D3": -0.43, "ωB97M-V": -0.42}, {"member": "θ-TaN(0001), with a full layer of NH in the places of the next N", "note": "1.1 per nm²; no bond to the surface; its class is unchecked against measurements", "r²SCAN+rVV10": -0.36, "rev-vdW-DF2": -0.32, "vdW-DF2": -0.34}], "agreement": {"margin": 0.05, "all methods": {"on_each_member's_sign": {"agree": 5, "disagree": 0}, "on_each_pair's_order": {"agree": 4, "disagree": 0, "too_close_to_tell": 6}}, "rev-vdW-DF2 against r²SCAN+rVV10": {"on_each_member's_sign": {"agree": 5, "disagree": 0}, "on_each_pair's_order": {"agree": 4, "disagree": 0, "too_close_to_tell": 6}, "mean_difference": 0.058, "mean_absolute_difference_as_percent_of_the_mean_size": 14.4, "mean_absolute_difference_in_changes_between_members_as_percent_of_their_mean_size": 34.8}, "RPBE-D3 against r²SCAN+rVV10": {"on_each_member's_sign": {"agree": 3, "disagree": 0}, "on_each_pair's_order": {"agree": 2, "disagree": 0, "too_close_to_tell": 1}, "mean_difference": 0.01, "mean_absolute_difference_as_percent_of_the_mean_size": 2.3, "mean_absolute_difference_in_changes_between_members_as_percent_of_their_mean_size": 9.5}, "HSE06-D3 against r²SCAN+rVV10": {"on_each_member's_sign": {"agree": 3, "disagree": 0}, "on_each_pair's_order": {"agree": 2, "disagree": 0, "too_close_to_tell": 1}, "mean_difference": -0.0667, "mean_absolute_difference_as_percent_of_the_mean_size": 15.3, "mean_absolute_difference_in_changes_between_members_as_percent_of_their_mean_size": 19.0}, "ωB97M-V against r²SCAN+rVV10": {"on_each_member's_sign": {"agree": 3, "disagree": 0}, "on_each_pair's_order": {"agree": 2, "disagree": 0, "too_close_to_tell": 1}, "mean_difference": -0.0567, "mean_absolute_difference_as_percent_of_the_mean_size": 13.0, "mean_absolute_difference_in_changes_between_members_as_percent_of_their_mean_size": 19.0}, "vdW-DF2 against r²SCAN+rVV10": {"on_each_member's_sign": {"agree": 2, "disagree": 0}, "on_each_pair's_order": {"agree": 0, "disagree": 0, "too_close_to_tell": 1}, "mean_difference": 0.015, "mean_absolute_difference_as_percent_of_the_mean_size": 4.2, "mean_absolute_difference_in_changes_between_members_as_percent_of_their_mean_size": null}}}]}